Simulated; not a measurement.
{"material": "P6₃/mmc Sc₂O₂S(0001) on R-3m RbLuO₂(0001)", "family": "junctions of semiconductors and insulators", "design": {"substrate": "RbLuO2", "film": "Sc2O2S", "fit": 1}, "method": "One abrupt interface between two stoichiometric slabs in vacuum, at 0 K, with the film strained to the substrate. Indices are on the axes of each space group's standard setting. Each crystal was relaxed beforehand in r²SCAN+rVV10 in VASP. The learned potential PET-MAD ranked its faces and endings, and with D3 chose the arrangement, and but for magnetic metals and some other magnets set the film's thinning and inner displacements and each slab's far face, which DFT holds as they are. r²SCAN+rVV10 in our DFT code (PAW, 480 eV, dipole correction) relaxed up to 6 Å on each side of the interface, and the same atoms of each slab alone, for up to three pairs of endings. The values are those of the pair with the highest work of separation less the cost of its two cuts, which is the potential's less what the bare slabs gain in DFT. Band edges are those of the unstrained bulk crystals in HSE06, plus any spin–orbit shift from r²SCAN in VASP, lined up by the atoms' potentials in each slab's middle, and followed to the interface along any field there.", "check_against_measurements": {"summary": "The valence offsets were compared with published measurements on 103 pairs, whatever face was measured, and the conduction offsets on 40, many of them derived from measured gaps. They were 0.91 and 0.93 eV off (root mean square). Half of the valence offsets were within 0.38 eV, but 19 missed by over 1 eV, and the worst by 3.9 eV. Sorted afterwards, those with a face that is said to be made neutral by a partly filled plane, or with a warning of a field, did no better than predicting no change, and those with a gap of over 6 eV were about 1.2 eV off. The work and the dipole are unchecked. About a fifth of the library was added after this comparison: most of its magnets, ordered alloys and semimetals, every crystal of over 24 atoms, and those with Pr, Nd or a noble gas.", "properties": {"valence offset": {"bar": "missed, with a mean error in a change of 0.92 eV, against a bar of 0.35 and 1.76 for predicting no change", "least_change_taken_as_resolved": "0.95 eV"}, "conduction offset": {"bar": "missed, with a mean error in a change of 0.70 eV, against a bar of 0.35 and 1.42 for predicting no change", "least_change_taken_as_resolved": "0.95 eV"}}}, "known_limit": "Where our DFT code holds a lanthanide's 4f shell in the core, it uses pslibrary's PAW files with an added f projector. That projector was set by agreement with VASP, so a repeat in VASP isn't wholly independent.", "warnings": ["The 4f electrons of Lu are held in the core, as for a trivalent atom, by pslibrary's PAW files with an added f projector that was set by agreement with VASP.", "Nothing tests how far the two crystals would react in time, or whether this interface could be grown. Other faces, endings or oxygen contents can give very different values."], "caution": "Some of these results are doubtful; see the notes after them.", "substrate": {"formula": "RbLuO2", "space_group": "R-3m", "lattice_lengths_A": [3.366, 3.366, 19.334], "face": "(0001)", "cells_in_the_ending": 2, "outer_planes_before_relaxing": "Rb, O₂ at 2.1 Å", "on_the_relaxed_bare_face": "each element's outermost atom lies at a depth of 0.0 Å for Rb, 1.8 Å for O and 2.9 Å for Lu", "hse06_gap_eV": 5.17, "r2scan_rvv10_gap_without_spin_orbit_coupling_eV": 4.17, "spin_orbit_coupling_included": true, "bare_ionisation_energy_eV": 2.13, "bare_electron_affinity_eV": -3.04}, "film": {"formula": "Sc2O2S", "space_group": "P6_3/mmc", "lattice_lengths_A": [3.527, 3.527, 12.538], "face": "(0001)", "cells_in_the_ending": 1, "outer_planes_before_relaxing": "O, Sc at 0.5 Å, S at 2.3 Å", "on_the_relaxed_bare_face": "each element's outermost atom lies at a depth of 0.0 Å for O, 0.6 Å for Sc and 2.5 Å for S", "note": "The lattice lengths are the unstrained crystal's, and the bare levels the strained film's.", "hse06_gap_eV": 3.24, "r2scan_rvv10_gap_without_spin_orbit_coupling_eV": 2.39, "spin_orbit_coupling_included": false, "bare_ionisation_energy_eV": 6.09, "bare_electron_affinity_eV": 2.84}, "fit": "2 cells of Sc₂O₂S(0001) on 2 of RbLuO₂(0001), with [11-20] along [11-20], in 19.6 Å² and 54 atoms; the film is strained by −4.6% and −4.6% in the plane and +3.9% along its normal", "values": {"valence_offset_eV": -2.36, "conduction_offset_eV": -4.28, "work_of_separation_J_per_m2": 0.26, "shortest_distance_across_A": 3.31, "interface_dipole_eV": 1.6, "alignment": "staggered (type II), with the lower conduction edge in Sc₂O₂S and the higher valence edge in RbLuO₂"}, "standard_errors": {"valence_offset_eV": 0.2, "conduction_offset_eV": 0.2, "interface_dipole_eV": 0.2}, "definitions": {"valence_offset_eV": "The film's valence edge less the substrate's.", "conduction_offset_eV": "The film's conduction edge less the substrate's.", "work_of_separation_J_per_m2": "The energy to part the interface into two relaxed slabs, with the film still strained.", "shortest_distance_across_A": "The shortest distance between an atom of the substrate and one of the film.", "interface_dipole_eV": "How far joining raises the film's levels against the substrate's, from where a common vacuum level puts them.", "standard_errors": "Rough allowances for tied endings, a field in a slab, charge in r²SCAN's bands or a semimetal's gap on the k-mesh. They aren't statistical, and leave out the method's own error."}, "search": ["the learned potential PET-MAD, with D3's dispersion, relaxed 32 placings, and has a work of separation of 0.82 J/m² for this one", "RbLuO₂(0001) is made neutral by a partly filled outer plane, and ends, before relaxing and in 2 cells of its face, in Rb, O₂ at 2.1 Å", "Sc₂O₂S ends, before relaxing and in one cell of its face, in O, Sc at 0.5 Å, S at 2.3 Å"], "other_endings": [], "bonding": "shortest distance across 3.31 Å (O–Rb, the film's atom first); contacts within 1.17 times their covalent radii and 0.7 Å of both atoms' shortest: O–Rb 5.1 per nm² at 3.31 Å, Sc–Rb 15.3 per nm² at 3.93–3.96 Å", "structure": {"cell_A": [[-1.683, 2.915, 0.0], [-5.05, -2.915, 0.0], [0.0, 0.0, 53.76]], "symbols": "Rb O O Lu Lu O O Rb Rb O O Lu Lu O O Rb Rb O O Lu Lu O O Rb O Sc S Sc O O Sc S Sc O O Sc S Sc O O Sc S Sc O O Sc S Sc O O Sc S Sc O", "substrate_atoms": 24, "positions_from_the_learned_potential_A": [[-3.46, -0.06, 7.14], [-5.01, -0.95, 9.1], [-1.74, -1.0, 9.02], [-1.67, 0.98, 10.1], [-3.38, -1.95, 10.21], [-3.35, 0.01, 11.33], [-0.03, -0.01, 11.3], [-1.68, -0.97, 13.38], [-5.05, -0.97, 13.38], [-3.37, -1.94, 15.49], [-1.68, 0.97, 15.49], [-5.05, -2.92, 16.6], [-3.37, 0.0, 16.6], [-1.68, -0.97, 17.71], [-5.05, -0.97, 17.71], [-1.68, 0.97, 19.83], [-3.37, -1.94, 19.83], [-3.39, -0.0, 21.82], [-5.03, -2.9, 21.85], [-5.07, -0.98, 23.08], [-1.68, -0.97, 22.98], [-1.72, 0.95, 24.05], [-3.33, -1.92, 24.12], [-3.3, 0.06, 26.09], [-1.69, 0.98, 46.62], [-1.69, -0.96, 45.97], [-3.37, 0.01, 44.16], [-1.69, -0.97, 42.33], [-1.69, 0.98, 41.76], [-1.69, -0.97, 40.08], [-1.69, 0.98, 39.5], [-3.37, 0.01, 37.67], [-1.69, 0.98, 35.84], [-1.69, -0.96, 35.26], [-1.69, 0.98, 33.56], [-1.69, -0.97, 33.06], [-3.38, 0.0, 31.19], [-1.69, -0.96, 29.46], [-1.71, 0.97, 28.7], [-3.37, -1.93, 46.62], [-5.06, -0.96, 45.97], [-0.01, 0.01, 44.16], [-5.06, -0.97, 42.33], [-3.37, -1.94, 41.76], [-5.06, -0.97, 40.08], [-3.37, -1.94, 39.5], [-0.01, 0.01, 37.67], [-3.37, -1.94, 35.84], [-5.06, -0.96, 35.26], [-3.37, -1.94, 33.57], [-5.05, -0.96, 33.06], [-5.05, -2.9, 31.17], [-5.06, -0.97, 29.4], [-3.36, -1.92, 28.67]], "relaxed_positions_A": [[-3.46, -0.06, 7.14], [-5.01, -0.95, 9.1], [-1.74, -1.0, 9.02], [-1.67, 0.98, 10.1], [-3.38, -1.95, 10.21], [-3.35, 0.01, 11.33], [-0.03, -0.01, 11.3], [-1.68, -0.97, 13.38], [-5.05, -0.97, 13.38], [-3.37, -1.94, 15.49], [-1.68, 0.97, 15.49], [-5.05, -2.92, 16.6], [-3.37, 0.0, 16.6], [-1.68, -0.97, 17.71], [-5.05, -0.97, 17.71], [-1.68, 0.97, 19.83], [-3.37, -1.94, 19.83], [-3.39, -0.01, 21.9], [-5.03, -2.9, 21.94], [-5.07, -0.98, 23.1], [-1.68, -0.97, 22.98], [-1.73, 0.95, 24.07], [-3.32, -1.91, 24.15], [-3.28, 0.05, 26.0], [-1.69, 0.98, 46.66], [-1.69, -0.96, 46.01], [-3.37, 0.01, 44.2], [-1.69, -0.96, 42.37], [-1.69, 0.98, 41.8], [-1.69, -0.96, 40.12], [-1.69, 0.98, 39.54], [-3.37, 0.01, 37.71], [-1.69, 0.98, 35.89], [-1.69, -0.96, 35.31], [-1.69, 0.98, 33.61], [-1.69, -0.96, 33.06], [-3.38, 0.0, 31.22], [-1.68, -0.96, 29.45], [-1.7, 0.97, 28.76], [-3.37, -1.93, 46.66], [-5.06, -0.96, 46.01], [-0.01, 0.01, 44.2], [-5.06, -0.96, 42.37], [-3.37, -1.94, 41.8], [-5.06, -0.96, 40.12], [-3.37, -1.94, 39.54], [-0.01, 0.01, 37.71], [-3.37, -1.93, 35.89], [-5.06, -0.96, 35.31], [-3.37, -1.93, 33.61], [-5.05, -0.96, 33.06], [-5.05, -2.9, 31.21], [-5.06, -0.97, 29.4], [-3.36, -1.93, 28.73]], "largest_force_eV_per_A": 0.015}, "notes_on_the_results": {"warnings": ["Alone, the slab of RbLuO₂ has states deep in its gap, as a face that isn't fully reconstructed does. Its bare levels, the dipole and the work may therefore be far from a real surface's, and so may the line-up where the crystals hardly bond.", "The slab of Sc₂O₂S carries a field, by which its levels are put 0.14 eV lower at the interface than in its middle. The values are less sure for that.", "In the slab of Sc₂O₂S, the elements' potentials have shifted from the bulk's by amounts that differ by 0.54 eV, and their mean places its edges.", "In r²SCAN's narrower gaps the two crystals' bands overlap, so charge that passes between them may make the offsets too small."]}, "run_times": ["structure search with the learned potential PET-MAD and D3 (54 atoms): 81 s on 16 vCPUs (Intel Xeon).", "r²SCAN+rVV10 potentials and edges of a bulk crystal in our DFT code (4 atoms): 2 s on 16 vCPUs (AMD EPYC).", "HSE06 band edges of a bulk crystal in our DFT code (4 atoms): 14 s on 16 vCPUs (AMD EPYC).", "r²SCAN+rVV10 potentials and edges of a bulk crystal in our DFT code (10 atoms): 7 s on 16 vCPUs (Intel Xeon).", "HSE06 band edges of a bulk crystal in our DFT code (10 atoms): 10 s on 16 vCPUs (AMD EPYC).", "r²SCAN+rVV10 relaxation of a slab in our DFT code, 2 runs (24 to 54 atoms): 101 to 866 s each on 16 vCPUs (AMD EPYC, Intel Xeon).", "r²SCAN+rVV10 single point of a slab in our DFT code, 2 runs (24 to 54 atoms): 34 to 210 s each on 16 vCPUs (AMD EPYC, Intel Xeon).", "r²SCAN+rVV10 relaxation of a slab in our DFT code (30 atoms): 50 s on 16 vCPUs (Intel Xeon).", "r²SCAN+rVV10 single point of a slab in our DFT code (30 atoms): 24 s on 16 vCPUs (Intel Xeon)."]}